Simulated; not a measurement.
{"reaction": "Si(NH2)3(OCH3) + NH3 → Si(NH2)4 + CH3OH", "what": "Protolysis in the gas: the NH2 of NH3 takes the place of CH3O on Si, and that leaves with its H.", "about": "One reaction of two uncharged molecules in the gas. The first is a precursor for atomic layer or chemical vapour deposition, a fragment of one or the product of its earlier exchanges, and the other a co-reactant, etchant, by-product or radical that it may meet. Such reactions run where doses overlap, and are only analogues of those on a surface. The reaction was listed by rule, so the same pair may react faster in another way, and its molecules may never have been made. Each is taken as a monomer, though some, such as BH3 and many of Al's, dimerise. Formulas show which atoms are joined, and no multiple bonds.", "method": {"program": "PySCF 2.15.1, in Gaussian basis sets with density fitting. Elements beyond Kr have scalar-relativistic core potentials, and lighter ones no relativity.", "search": "The learned potential OrbMol-v2 searched each molecule's shapes, conformers and spins. It sought the path from random guesses with the bonds half made, and by drawing the free molecules together, and followed each saddle down on both sides. Isomers of one complex are taken to interconvert freely.", "structures": "The lowest few forms of each molecule and the lowest path's saddles were relaxed in ωB97X-D3(BJ), in def2-TZVP with def2-SVP on C and H. So were that path's intermediates, and the reactants' complex and the deepest one where the potential binds them by over 34 kJ/mol, in one whole spin. That functional also gave the harmonic vibrations (by finite differences), the dipoles, the Mayer bond orders and the Hirshfeld charges, whose free atoms are spherical, spin-restricted Hartree–Fock ones.", "energies": "Single points on those structures in def2-TZVPD, with no counterpoise correction. ωB97M-V is the main method, and each molecule has the spin that is lowest in it. Open shells are unrestricted, and so is a singlet saddle, pair's complex or molecule with a partly filled d shell, where ωB97X-D3(BJ) finds that lower. Those states were tested for stability only in that functional, from which the others start. The d⁰ molecules of Cr, Ru and Os were tested too, unless a doubt says otherwise, but are taken as open shells only where all four functionals prefer that by 8 kJ/mol or more, since exact exchange favours it. Other singlet molecules are restricted and untested. r²SCAN has no exact exchange, and usually puts barriers too low. Spin–orbit coupling is left out, but for the levels of free O, OH and halogen atoms, which are from separate first-order PBE0 runs in our DFT code.", "CCSD(T)": "On restricted Hartree–Fock orbitals with a frozen core, in def2-TZVPP, plus MP2's change on going to def2-QZVPP. It isn't extrapolated to a complete basis. Transition metals' outer s and p shells, and the d shells of Ga to Br and In to I, are correlated in these valence bases with no counterpoise correction, which overbinds their saddles and complexes (by up to 26 kJ/mol, or 39%, in a few tests in MP2).", "thermal_terms": "Ideal gases at 1 bar, of rigid rotors with unscaled harmonic vibrations, each in one conformer. The entropy of modes under about 100 cm⁻¹ is damped by Grimme's formula. All the methods share these terms.", "rates": "Transition-state theory from the free reactants over each saddle, with Eckart's tunnelling. That is in series with their meeting, as hard spheres 5 Å across, and with the products' parting, by detailed balance with such a meeting (or for a single product, with its falling apart at kT/h). They're forward rates, in the limit of high pressure, with any complex in a steady state. An error of 10 kJ/mol changes one eightfold at 300 °C. The shared entropies' error can be tenfold too, and isn't in the spread."}, "known_errors": ["Against measurements on small molecules, ωB97M-V missed three of our five marks. Its reaction enthalpies are off by 7 kJ/mol on average (8%) in 27 cases with no transition metal, which passed, and by 20 (24%) in 14 with one, which missed. Its 16 rates of abstraction are off threefold on average, which passed. Its 12 other rates are off twentyfold, and their changes between like cases by 106%, which missed. The worst are its only two of transition metals: Ti(NMe2)4 with NH3 is ten million times too slow, for no known reason, and Fe(CO)4 with H2, which changes spin, 20,000 times too fast. Its 20 activation energies are off by 7 kJ/mol (42%), which missed. In that order CCSD(T), which lacks that Ti case, is off by 6%, 16%, elevenfold, eightfold and 21%. Four more cases have no calculated rate. Nearly all the rates are of silanes and germanes, and none is of Mo, W, Ru, Rh or Ir, nor of an exchange between centres, a silylation, an addition to an oxo or a transfer of O.", "In 47 random cases with a rate, most of them small, a separate search from other random starts gave one over ten times higher in 1 (2%), by 300,000 times, and over ten times lower in 2.", "DFT refines only the potential's lowest saddle for a stage, unless that fails. "], "molecules": {"Si(NH2)3(OCH3)": {"spin": "singlet", "reacting_bonds": ["Si–O 1.65 Å, order 1.14"], "charges_e": ["Si +0.49"], "dipole_D": 1.19, "symmetry_number": 1}, "NH3": {"spin": "singlet", "reacting_bonds": ["H–N 1.01 Å, order 1.00"], "dipole_D": 1.7, "symmetry_number": 3}, "Si(NH2)4": {"spin": "singlet", "reacting_bonds": ["Si–N 1.72 Å, order 1.18"], "charges_e": ["Si +0.46"], "dipole_D": 0.01, "symmetry_number": 4}, "CH3OH": {"spin": "singlet", "reacting_bonds": ["H–O 0.96 Å, order 0.98"], "dipole_D": 1.78, "symmetry_number": 1}}, "reaction_enthalpy_at_298_K_kJ_mol": {"ωB97M-V": 48.1, "PW6B95-D3(BJ)": 48.3, "PBE0-D3(BJ)": 45.0, "r²SCAN-D4": 49.3, "CCSD(T)": 48.3, "range": "4.3 kJ/mol, 9% of their mean size", "signs": "agree"}, "of_which_zero_point_kJ_mol": 3.7, "reaction_entropy_at_298_K_J_mol_K": -10.9, "ωB97M-V_reaction_free_energy_at_1_bar_kJ_mol": {"100 °C": 51.6, "200 °C": 51.9, "300 °C": 52.0, "400 °C": 52.0}, "paths": [{"whole_spin": "singlet", "tries": 200, "path": "The lowest found. A lower one may exist.", "stages": [{"saddle_between": "the reactants' complex and the products' complex, by descents on the potential, whose saddle is like this one", "imaginary_mode_cm-1": "944i", "enthalpy_over_the_free_reactants_at_298_K_kJ_mol": {"ωB97M-V": 110.9, "PW6B95-D3(BJ)": 111.0, "PBE0-D3(BJ)": 100.3, "r²SCAN-D4": 100.1, "CCSD(T)": 116.4, "range": "16.3 kJ/mol, 15% of their mean size", "signs": "agree"}, "of_which_zero_point_kJ_mol": 3.1, "entropy_at_298_K_J_mol_K": -172.5, "parting": ["Si–O 2.13 Å, order 0.47", "H–N 1.21 Å, order 0.57"], "forming": ["Si–N 1.87 Å, order 0.83", "H–O 1.28 Å, order 0.38"], "charge_on_the_first_reactants_atoms_e": -0.18, "structure_Å": "C 0.00 0.00 0.00; H 0.73 0.66 -0.51; H -0.64 0.64 0.64; H -0.66 -0.44 -0.78; O 0.66 -0.97 0.76; Si 2.11 -2.42 0.18; N 3.05 -1.66 1.39; H 2.74 -0.79 1.79; H 4.04 -1.81 1.42; N 1.73 -2.04 -1.45; H 1.21 -1.22 -1.71; H 2.40 -2.30 -2.15; N 3.20 -3.75 -0.16; H 3.67 -4.21 0.60; H 2.96 -4.42 -0.88; N 0.63 -3.27 0.96; H 0.82 -3.73 1.84; H 0.20 -2.14 1.01; H 0.16 -3.91 0.33"}], "lowest_complexes_found": [{"what": "the products' complex", "enthalpy_over_the_free_reactants_at_298_K_kJ_mol": {"ωB97M-V": 20.8, "PW6B95-D3(BJ)": 22.3, "PBE0-D3(BJ)": 14.6, "r²SCAN-D4": 19.0, "range": "7.7 kJ/mol, 40% of their mean size", "signs": "agree"}, "entropy_at_298_K_J_mol_K": -143.7, "parting": ["Si–O 3.56 Å, order 0.02", "H–N 1.97 Å, order 0.07"], "forming": ["Si–N 1.74 Å, order 1.08", "H–O 0.98 Å, order 0.94"], "charge_on_the_first_reactants_atoms_e": -0.06}]}], "rates": {"°C": [100, 200, 300, 400], "log10_rate_constant_cm3_per_molecule_and_s": {"ωB97M-V": [-30.6, -27.2, -25.0, -23.3], "PW6B95-D3(BJ)": [-30.7, -27.3, -25.0, -23.3], "PBE0-D3(BJ)": [-29.2, -26.1, -24.0, -22.5], "r²SCAN-D4": [-29.1, -26.0, -24.0, -22.5], "CCSD(T)": [-31.4, -27.9, -25.5, -23.8], "range": [2.3, 1.9, 1.5, 1.3]}, "ωB97M-V_log10_chance_per_collision": [-21.4, -18.0, -15.8, -14.2], "ωB97M-V_limited_at_300_°C_by": "a saddle", "ωB97M-V_tunnelling_factor_at_the_highest_saddle": [1.9, 1.5, 1.3, 1.2]}, "run_times": ["search over shapes, conformers and spins, with the learned potential OrbMol-v2, 4 runs (4 to 15 atoms): 12 to 46 s each on 4 vCPUs (AMD EPYC).", "ωB97X-D3(BJ) relaxations and vibrations, and single points in four functionals, in PySCF, 2 runs (13 to 15 atoms): 249 to 573 s each on 8 vCPUs (AMD EPYC).", "ωB97X-D3(BJ) relaxations and vibrations, and single points in four functionals, in PySCF, 2 runs (4 to 6 atoms): 16 to 31 s each on 4 vCPUs (AMD EPYC).", "search for a reaction's path, with the learned potential OrbMol-v2, 2 runs (19 atoms): 616 to 651 s each on 16 vCPUs (AMD EPYC).", "ωB97X-D3(BJ) saddle search and vibrations, and single points in four functionals, in PySCF (19 atoms): 1,303 s on 8 vCPUs (Intel Xeon).", "ωB97X-D3(BJ) relaxation of a complex, its vibrations, and single points in four functionals, in PySCF (19 atoms): 930 s on 8 vCPUs (AMD EPYC).", "CCSD(T) in a triple-zeta basis, and MP2 in that and a quadruple-zeta one, in PySCF, 2 runs (15 to 19 atoms): 1,122 to 2,601 s each on 16 vCPUs (Intel Xeon).", "CCSD(T) in a triple-zeta basis, and MP2 in that and a quadruple-zeta one, in PySCF, 2 runs (4 to 6 atoms): 8 to 21 s each on 4 vCPUs (AMD EPYC).", "CCSD(T) in a triple-zeta basis, and MP2 in that and a quadruple-zeta one, in PySCF (13 atoms): 657 s on 8 vCPUs (AMD EPYC)."]}